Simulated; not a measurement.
{"series": "Adsorption of SF6 on layered materials", "what_changes": "the material", "about": "These values are gathered from the members' own records, and the series may have further members that aren't given here. A pair of members is compared in the methods that have both. The methods disagree on it if two put it in opposite orders, each by more than any stated margin, and it's otherwise too close to tell if one is within that margin. Signs are counted likewise. A percentage is null where the mean size is within the margin. Agreement between methods doesn't show that they're right.", "quantities": [{"quantity": "adsorption energy, in eV", "methods_and_checks": ["Plane-wave PAW DFT, with one adsorbate in a periodic slab's cell. A learned potential proposed the poses, r²SCAN+rVV10 relaxed the best, and the other functionals took its lowest structure, which they relaxed again on metals and left as it was elsewhere, so another form may be lower in them. Each value is for the lowest structure found in which the adsorbate stays whole, counted from the clean slab and the free adsorbate, and is negative for binding. A member that reacted in every start, or in effect in its lowest structure, is missing. Reactions weren't searched for and no barrier was calculated, so a member with no remark on a lower product may be only metastable too. Members can also differ in their cell, as each one's coverage shows, and unlike surfaces in their slab's thickness and in how fully they're ended."], "members": [{"member": "a free sheet of graphene", "note": "0.8 per nm²; no bond to the surface; its class is unchecked against measurements", "r²SCAN+rVV10": -0.25, "rev-vdW-DF2": -0.2, "RPBE-D3": -0.18}, {"member": "a free monolayer of h-BN", "note": "0.7 per nm²; no bond to the surface; its class is unchecked against measurements", "r²SCAN+rVV10": -0.24, "rev-vdW-DF2": -0.19, "RPBE-D3": -0.17, "HSE06-D3": -0.2, "ωB97M-V": -0.25}, {"member": "a free monolayer of MoS₂", "note": "0.7 per nm²; no bond to the surface; its class is unchecked against measurements", "r²SCAN+rVV10": -0.22, "rev-vdW-DF2": -0.18, "RPBE-D3": -0.2, "HSE06-D3": -0.26, "ωB97M-V": -0.25}, {"member": "a free monolayer of WS₂", "note": "0.7 per nm²; no bond to the surface; its class is unchecked against measurements", "r²SCAN+rVV10": -0.22, "rev-vdW-DF2": -0.18, "RPBE-D3": -0.21, "HSE06-D3": -0.28, "ωB97M-V": -0.25}, {"member": "a free monolayer of WSe₂", "note": "0.7 per nm²; no bond to the surface; its class is unchecked against measurements", "r²SCAN+rVV10": -0.22, "rev-vdW-DF2": -0.18, "RPBE-D3": -0.22, "HSE06-D3": -0.28, "ωB97M-V": -0.24}], "agreement": {"margin": 0.05, "all methods": {"on_each_member's_sign": {"agree": 5, "disagree": 0}, "on_each_pair's_order": {"agree": 0, "disagree": 0, "too_close_to_tell": 10}}, "rev-vdW-DF2 against r²SCAN+rVV10": {"on_each_member's_sign": {"agree": 5, "disagree": 0}, "on_each_pair's_order": {"agree": 0, "disagree": 0, "too_close_to_tell": 10}, "mean_difference": 0.044, "mean_absolute_difference_as_percent_of_the_mean_size": 19.1, "mean_absolute_difference_in_changes_between_members_as_percent_of_their_mean_size": null}, "RPBE-D3 against r²SCAN+rVV10": {"on_each_member's_sign": {"agree": 5, "disagree": 0}, "on_each_pair's_order": {"agree": 0, "disagree": 0, "too_close_to_tell": 10}, "mean_difference": 0.034, "mean_absolute_difference_as_percent_of_the_mean_size": 14.8, "mean_absolute_difference_in_changes_between_members_as_percent_of_their_mean_size": null}, "HSE06-D3 against r²SCAN+rVV10": {"on_each_member's_sign": {"agree": 4, "disagree": 0}, "on_each_pair's_order": {"agree": 0, "disagree": 0, "too_close_to_tell": 6}, "mean_difference": -0.03, "mean_absolute_difference_as_percent_of_the_mean_size": 22.2, "mean_absolute_difference_in_changes_between_members_as_percent_of_their_mean_size": null}, "ωB97M-V against r²SCAN+rVV10": {"on_each_member's_sign": {"agree": 4, "disagree": 0}, "on_each_pair's_order": {"agree": 0, "disagree": 0, "too_close_to_tell": 6}, "mean_difference": -0.0225, "mean_absolute_difference_as_percent_of_the_mean_size": 10.0, "mean_absolute_difference_in_changes_between_members_as_percent_of_their_mean_size": null}}}]}